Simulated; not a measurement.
{"series": "Ordered monolayers: R–SO₃H → RSO₃* + ½ H₂; bare W(110); 4.72 molecules per nm²", "what_changes": "the tail", "about": "These values are gathered from the members' own records, and the series may have further members that aren't given here. A pair of members is compared in the methods that have both. The methods disagree on it if two put it in opposite orders, each by more than any stated margin, and it's otherwise too close to tell if one is within that margin. Signs are counted likewise. A percentage is null where the mean size is within the margin. Agreement between methods doesn't show that they're right.", "quantities": [{"quantity": "the energy of the equation, per molecule, in eV", "methods_and_checks": ["Plane-wave PAW DFT in VASP 6.6.1, at 0 K with no vibrations. rev-vdW-DF2 relaxed the structures, and r²SCAN+rVV10, optB88-vdW and BEEF-vdW are single points on those. These calculations missed our marks against measured monolayers, as their changes of work function are off by 69 to 87%, mostly too negative, and their energies are unchecked. A second, harder search of 55 random layers found a packing over 0.1 eV lower for 3 of them, by up to 0.3 eV (16%). It moved their changes of work function, which depend strongly on the packing, by about 0.14 eV (12%) on average, and by up to 1.6 eV."], "members": [{"member": "R = butyl", "rev-vdW-DF2": -2.75, "r²SCAN+rVV10": -3.0, "optB88-vdW": -2.96, "BEEF-vdW": -2.25}, {"member": "R = phenyl", "rev-vdW-DF2": -2.84, "r²SCAN+rVV10": -3.1, "optB88-vdW": -3.06, "BEEF-vdW": -2.29}, {"member": "R = octyl", "rev-vdW-DF2": -3.1, "r²SCAN+rVV10": -3.36, "optB88-vdW": -3.46, "BEEF-vdW": -2.55}, {"member": "R = dodecyl", "rev-vdW-DF2": -3.43, "r²SCAN+rVV10": -3.69, "optB88-vdW": -3.93, "BEEF-vdW": -2.83}, {"member": "R = octadecyl", "rev-vdW-DF2": -3.98, "r²SCAN+rVV10": -4.23, "optB88-vdW": -4.69, "BEEF-vdW": -3.3}], "agreement": {"margin": 0.1, "all methods": {"on_each_member's_sign": {"agree": 5, "disagree": 0}, "on_each_pair's_order": {"agree": 9, "disagree": 0, "too_close_to_tell": 1}}, "r²SCAN+rVV10 against rev-vdW-DF2": {"on_each_member's_sign": {"agree": 5, "disagree": 0}, "on_each_pair's_order": {"agree": 9, "disagree": 0, "too_close_to_tell": 1}, "mean_difference": -0.256, "mean_absolute_difference_as_percent_of_the_mean_size": 8.0, "mean_absolute_difference_in_changes_between_members_as_percent_of_their_mean_size": 1.0}, "optB88-vdW against rev-vdW-DF2": {"on_each_member's_sign": {"agree": 5, "disagree": 0}, "on_each_pair's_order": {"agree": 9, "disagree": 0, "too_close_to_tell": 1}, "mean_difference": -0.4, "mean_absolute_difference_as_percent_of_the_mean_size": 12.4, "mean_absolute_difference_in_changes_between_members_as_percent_of_their_mean_size": 42.0}, "BEEF-vdW against rev-vdW-DF2": {"on_each_member's_sign": {"agree": 5, "disagree": 0}, "on_each_pair's_order": {"agree": 9, "disagree": 0, "too_close_to_tell": 1}, "mean_difference": 0.576, "mean_absolute_difference_as_percent_of_the_mean_size": 17.9, "mean_absolute_difference_in_changes_between_members_as_percent_of_their_mean_size": 13.4}}}, {"quantity": "the change of work function, in eV", "methods_and_checks": ["Plane-wave PAW DFT in VASP 6.6.1, at 0 K with no vibrations. rev-vdW-DF2 relaxed the structures, and r²SCAN+rVV10, optB88-vdW and BEEF-vdW are single points on those. These calculations missed our marks against measured monolayers, as their changes of work function are off by 69 to 87%, mostly too negative, and their energies are unchecked. A second, harder search of 55 random layers found a packing over 0.1 eV lower for 3 of them, by up to 0.3 eV (16%). It moved their changes of work function, which depend strongly on the packing, by about 0.14 eV (12%) on average, and by up to 1.6 eV."], "members": [{"member": "R = butyl", "rev-vdW-DF2": -3.46, "r²SCAN+rVV10": -3.58, "optB88-vdW": -3.42, "BEEF-vdW": -3.34}, {"member": "R = phenyl", "rev-vdW-DF2": -3.23, "r²SCAN+rVV10": -3.45, "optB88-vdW": -3.18, "BEEF-vdW": -3.14}, {"member": "R = octyl", "rev-vdW-DF2": -3.48, "r²SCAN+rVV10": -3.6, "optB88-vdW": -3.42, "BEEF-vdW": -3.35}, {"member": "R = dodecyl", "rev-vdW-DF2": -3.47, "r²SCAN+rVV10": -3.59, "optB88-vdW": -3.43, "BEEF-vdW": -3.34}, {"member": "R = octadecyl", "rev-vdW-DF2": -3.45, "r²SCAN+rVV10": -3.58, "optB88-vdW": -3.42, "BEEF-vdW": -3.32}], "agreement": {"margin": 0.3, "all methods": {"on_each_member's_sign": {"agree": 5, "disagree": 0}, "on_each_pair's_order": {"agree": 0, "disagree": 0, "too_close_to_tell": 10}}, "r²SCAN+rVV10 against rev-vdW-DF2": {"on_each_member's_sign": {"agree": 5, "disagree": 0}, "on_each_pair's_order": {"agree": 0, "disagree": 0, "too_close_to_tell": 10}, "mean_difference": -0.142, "mean_absolute_difference_as_percent_of_the_mean_size": 4.2, "mean_absolute_difference_in_changes_between_members_as_percent_of_their_mean_size": null}, "optB88-vdW against rev-vdW-DF2": {"on_each_member's_sign": {"agree": 5, "disagree": 0}, "on_each_pair's_order": {"agree": 0, "disagree": 0, "too_close_to_tell": 10}, "mean_difference": 0.044, "mean_absolute_difference_as_percent_of_the_mean_size": 1.3, "mean_absolute_difference_in_changes_between_members_as_percent_of_their_mean_size": null}, "BEEF-vdW against rev-vdW-DF2": {"on_each_member's_sign": {"agree": 5, "disagree": 0}, "on_each_pair's_order": {"agree": 0, "disagree": 0, "too_close_to_tell": 10}, "mean_difference": 0.12, "mean_absolute_difference_as_percent_of_the_mean_size": 3.5, "mean_absolute_difference_in_changes_between_members_as_percent_of_their_mean_size": null}}}]}